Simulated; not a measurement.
{"formula": "Na4Si2S5", "space_group": "P-1", "property": "orbital make-up of the electronic states", "method": {"name": "r²SCAN, with Löwdin's projections of the states", "program": "our DFT code", "known_error": "In our tests on 61 crystals, our DFT code and VASP agreed within 0.05 eV on a centre and 1 point on a share nine times in ten, but another choice of orbitals often changes a share by 10 to 60% of itself, and typically moves a centre by 0.1 eV, or by 0.3 for an early metal's d and 0.7 for a metal's p."}, "notes": ["Our DFT code projects the states on free atoms' orbitals, made orthogonal by Löwdin's method, and our own script averages over energy, so counts and shares are approximate.", "A shell's centre is the mean energy of the middle 80% of its filled states, over all its element's atoms, and its marks are the means around their 10% and 90% points. Its count includes its share of the bonds, so a formally empty shell has one too.", "Energies are from the valence-band top, and states are counted down to −17 eV. A shell may have gaps between its marks, so its centre is a mean and needn't be a level. Weight in a distant band can pull a mark far out, and the centre too.", "The shares of the highest filled and the lowest empty state are means over any states that are degenerate with them. Those within 0.3 eV can differ, since a flatter band nearby can outweigh that state.", "The remaining notes are on the crystal's structure and ground state.", "The gap in r²SCAN is typically 20 to 30% too narrow, by our tests."], "caution": "Some of these results are doubtful; see the notes after them.", "structure": {"cell": {"a": 6.736, "b": 7.711, "c": 10.028, "alpha": 73.37, "beta": 70.35, "gamma": 80.82}, "sites": [["Na", "1a", 0, 0, 0], ["Na", "1h", 0.5, 0.5, 0.5], ["Na", "2i", 0.078, 0.4816, 0.3153], ["Na", "2i", 0.204, 0.0018, 0.5949], ["Na", "2i", 0.27, 0.509, 0.899], ["Si", "2i", 0.3806, 0.1548, 0.1655], ["Si", "2i", 0.4263, 0.8403, 0.2273], ["S", "2i", 0.0739, 0.2425, 0.1524], ["S", "2i", 0.1753, 0.7486, 0.4177], ["S", "2i", 0.2729, 0.2488, 0.7498], ["S", "2i", 0.3748, 0.7487, 0.0494], ["S", "2i", 0.4548, 0.247, 0.3199]], "relaxed_in": "r²SCAN", "starting_structure": "a guess, made by putting other elements into another crystal's structure, and relaxing or resizing it with learned potentials"}, "values": {"filled_shells": {"Si 3p": {"electrons_per_atom": 2.3, "centre_eV": null, "lower_mark_eV": null, "upper_mark_eV": -1.6}, "S 3p": {"electrons_per_atom": 4.9, "centre_eV": -2.0, "lower_mark_eV": -4.7, "upper_mark_eV": -0.6}}, "shares_within_0.3_eV_of_the_valence_band_top_percent": {"S 3p": 74, "Si 3p": 15, "the rest": 11}, "shares_within_0.3_eV_of_the_conduction_band_bottom_percent": {"Si 3p": 36, "S 3p": 20, "the rest": 44}, "shares_of_the_highest_filled_state_percent": {"S 3p": 75, "Si 3p": 15, "the rest": 11}, "shares_of_the_lowest_empty_state_percent": {"Si 3p": 51, "S 3p": 14, "the rest": 36}}, "ground_state": {"method": "r²SCAN", "program": "our DFT code", "energy_above_hull_meV_per_atom": 0, "magnetic_order": "none"}, "notes_on_the_results": {"notes": ["Part of Si 3p lies far down, among the s bands, which pull its lower mark down to −12.3 eV, and can pull its centre too, which comes out at −5.51 eV, so neither is given as a value.", "The rest of the states lies in shells that aren't named, such as most elements' outer s, or in no orbital, as between the atoms. At the conduction-band bottom it is so large that the named shells are a poor description. Most metals' empty p shells aren't projected on, so their neighbours' counts and shares take in part of that weight."]}, "run_times": {"this_property": ["Our DFT code, r²SCAN single point with density of states (22 atoms, 48 k-points, 432-point k-mesh for the density of states): 33 s on 16 vCPUs (AMD EPYC)."]}}